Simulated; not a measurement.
{"material": "P6₃/mmc Ti₃Al(0001) on R-3 MnTiO₃(01-12)", "family": "metals on semiconductors and insulators", "design": {"substrate": "MnTiO3", "film": "Ti3Al", "fit": 1}, "method": "Our DFT code. r²SCAN+rVV10 with PAW at 480 eV and a dipole correction, on two stoichiometric slabs that meet at one interface, in vacuum. A metal's slab is about 12 Å thick, and another's about 18 to 22 Å, or less in the densest crystals. The learned potential PET-MAD, with D3, thins the strained film, relaxes each slab's far face, and searches the placings of a few stored endings. It moves a magnetic metal, and some other magnets, only as a whole, and those thin as a usual metal does. For up to three pairs of endings, DFT then relaxes up to 6 Å on each side of the interface, with the rest of the film rigid, and the same atoms of each slab alone. The values are those of the pair with the highest work of separation less the cost of its two cuts, which is the potential's less what the bare slabs gain in DFT. Band edges are the unstrained bulk crystals' in HSE06, plus spin–orbit shifts from r²SCAN in VASP where an element is as heavy as Cu (in a magnet, only with Se, Br, Te or I). They are lined up by the atoms' potentials in each slab's middle, and followed to the interface along any field there. Where a metal's carriers enter r²SCAN's own bands, they are read just behind the relaxed atoms. The crystals were relaxed once beforehand in VASP's r²SCAN+rVV10, and PET-MAD ranked their faces.", "check_against_measurements": {"summary": "The barriers were compared with published measurements on 249 pairs, whatever face was measured and with a pair's two barriers related by its measured gap, and were 0.45 eV off for electrons and 0.53 for holes (root mean square), with the largest misses on wide gaps. Their differences between two substrates under one metal beat predicting none, though for electrons only narrowly without the gaps of over 5 eV, but those between two metals on one substrate didn't: they were 0.44 eV off against 0.38, though 70% of those measured at 0.2 eV or more had the right sign. The works were compared with those of 62 pairs, mostly from liquid drops on ceramics or glass and then raised by 28% (the median by which the solid metals' calculated surface energies exceed their liquids' measured surface tensions), and were 0.76 J/m² too high on average, most of all on nitrides, SiC and diamond, and their differences were worse than predicting none (1.04 against 0.54 J/m²). The dipole is unchecked. Where two metals' barriers were calculated to differ by 0.65 eV or more, the measured difference was typically a third of that, so a ranking of metals is the calculation's, and may not hold in real contacts. The 25 electron barriers that were calculated at 0.6 eV or less, with 1.5 eV or more for holes, were 0.5 eV too low on average. About a fifth of the library was added after this comparison: most of its magnets, ordered alloys and semimetals, every crystal of over 24 atoms, and those with Pr, Nd or a noble gas. Eleven electron barriers with those metals, seven of them Cr's, were then 0.77 eV off, or 0.43 without Cr on BN, which was 2.2 eV too low. Three more were stopped unfinished.", "properties": {"electron barrier": {"bar": "missed, with an error in a change of substrate of 0.63 eV, against a bar of 0.40 and 1.31 for predicting no change", "least_change_taken_as_resolved": "0.65 eV"}, "hole barrier": {"bar": "missed, with an error in a change of substrate of 0.80 eV, against a bar of 0.40 and 1.71 for predicting no change", "least_change_taken_as_resolved": "0.8 eV"}}, "failed": {"a barrier's change between two metals on one substrate": "an error of 0.44 eV, against a bar of 0.40 and 0.38 for predicting no change", "work of separation": "an error in a change of 1.04 J/m², against a bar of 0.45 and 0.54 for predicting no change"}}, "known_limit": "Against measurements of liquid metals on crystals with a gap, this method's works of separation did worse than predicting no change. They are those of ideal, clean faces, and can be many times the measured ones, above all on diamond, SiC and nitrides. Our DFT code often warns that a k-mesh, which is shifted off Γ, lacks the crystal's symmetry. For 107 bulk crystals with that warning, the HSE06 gaps were within 0.1 eV of VASP's. Its effect on the slabs is untested.", "no_result": "The electrons did not reach self-consistency.", "run_times": ["structure search with the learned potential PET-MAD and D3 (140 atoms): 340 s on 16 vCPUs (AMD EPYC).", "r²SCAN+rVV10 potentials and edges of a bulk crystal in our DFT code (10 atoms): 14 s on 16 vCPUs (AMD EPYC).", "HSE06 band edges of a bulk crystal in our DFT code (10 atoms): 20 s on 16 vCPUs (AMD EPYC).", "r²SCAN+rVV10 relaxation of a slab in our DFT code, 4 runs (40 to 140 atoms): 43 to 3,631 s each on 16 vCPUs (AMD EPYC).", "a step, with no result: 10,761 s on 60 vCPUs (Intel Xeon).", "r²SCAN+rVV10 single point of a slab in our DFT code, 2 runs (40 to 100 atoms): 45 to 270 s each on 16 vCPUs (AMD EPYC)."]}